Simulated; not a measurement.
{"film": "amorphous InGaZnO₄ of low density (4.75 g/cm³)", "defect": "a doubly ionised oxygen vacancy", "series": "Oxygen vacancies in whole cells of amorphous In–Ga–Zn oxides, from film to film", "method": "Plane-wave PAW DFT in our DFT code, at the one k-point (¼, ¼, ¼) and at the film's own fixed lattice. r²SCAN found the structures, with the middle of a smooth cutoff at 330 eV in the searches and then at 540 eV. HSE06, DD-PBE0 and HISS are single points at those structures, at 510 eV. DD-PBE0 has 1/ε∞ = 0.337 of exact exchange, by the film's calculated ε∞, and HISS is a double range-separated hybrid. An even number of electrons was relaxed without spin, and then tested for a lower magnetic state in r²SCAN, but not in the hybrids. \"HSE06, relaxed\" has each structure converged again in HSE06. The search alone was at the k-point (½, ½, ½). A site is named by the metals about its O in the perfect film. A vacancy's site is the O's place that is left over when all O are matched to those by the least movement. The vacancy was relaxed at every O, and again with each near O halfway into it. Further starts came from a learned potential, which relaxed nine hard shakes at every O, and annealed the 16 lowest sites for 16 ps at up to 900 K. The neutral vacancy was relaxed at every O and about the lowest ionised forms, with metals drawn together, but had no anneal of its own, which may raise the level. A neutral form counts only if it keeps its electrons, though one that gives them to the conduction band may lie lower. A minimum or a hop wasn't kept if its atoms that move over 0.5 Å (16 or more, for a neutral form) form a chain across the cell, and so join their own images. A glass can relax for good when it's disturbed. So at low or limiting minima the defect was undone and the film relaxed, and any gain of over 0.05 eV was added back there, and at each minimum that is nearer to that film than to the first. That test can miss a gain, so a low site may still owe some of its depth to one. It can also find a gain that a form hadn't taken, which puts that form too high. A vacancy's O was put back in its own place and in other holes, 24 of them for the lowest sites. Hops between those minima were then tried in rounds, the likeliest to carry the flow first, by nudged elastic bands, and each saddle was converged and relaxed down both sides. It gets the lesser of their gains, and lies no lower than either. A converged elastic band also joins its own ends, at its top, and a low one that failed to was run longer, with twice the images. A band can step over a narrow saddle or a gain, or pass through a minimum or a hop that spans the cell, and so may join its ends too low. A minimum's chain across the cell was counted from the first film. But once the search had ended, up to two refused minima of charge +2 were tested further, if they lay over 0.05 eV under the lowest and had no chain as counted from a film that had relaxed for good. Each was kept if it stayed that low after more tests for a gain, and also after allowing for its change against plain vacancies in a cell four times as large. A gain that those tests found was also added back at any kept minimum that is nearer to its film than to every earlier one. The long-range barrier is the top of the lowest way that was found from a site to its own periodic image, over the cell's lowest site, without the zero-point energy. The diffusivity D is that of one defect in equilibrium on the whole periodic network, as the mean of three axes. The search aims at the lowest way in any direction, so D is often that of one channel, which repeats from cell to cell. Rates are from harmonic transition-state theory with quantum modes and no thermal expansion, times Skodje and Truhlar's tunnelling factor for a parabolic barrier. A prefactor is one saddle's rate divided by exp(−barrier/kT), so it includes the zero-point energy, which the barrier leaves out. Every method's rate has r²SCAN's prefactor, in which any other mode within 15 cm⁻¹ of zero counts as 15. The modes are the whole cell's, at the search's settings. A site's share of the time includes its vibrations' free energy, and a rate from the lowest site counts only for that site's share. Only the sites and saddles that matter most were converged at 540 eV, and have their own hybrids and modes. The rest keep the search's energies, moved as those moved on average, though a hybrid can reorder them by a few tenths of an eV. A linear fit of ours, of the hybrids' energies to interatomic distances, then picked any further minima of charge +2 that a hybrid might put under the lowest, and up to three of those were converged too. One was passed over if it lay in another relaxed film, or if its own or a neighbour's undoing showed a gain in r²SCAN, or by that fit one of over half its depth in a hybrid. No value is the fit's. It also picked saddles to converge, where their assumed heights made a hybrid's way across seem too low or too high. A step's free energy is never taken as lower than that of either end. Where unconverged minima more than halved D in that way, the weightiest were converged too. A missed hop would make D too low, and a missed deeper site too high. A real film also has rarer and deeper sites than one cell, and other defects that trap, so fewer defects should move more slowly there. A formation energy has the Fermi level at the same method's conduction edge, with the atoms at rest, counts O from ½O₂ and H from ½H₂, and has Kumagai and Oba's correction for a charge's images, as the mean over the cell's converged structures at that charge. The level is the Fermi level at which the lowest forms that were found at the two charges tie, wherever they lie in the cell. It's counted from that edge, so one in the gap is negative. D is the vacancy's, as the net flow of O that it carries, and not a tracer's. D at the edge is for the Fermi level at the conduction edge, if the ionised vacancy freely becomes the cell's lowest neutral one, which is assumed not to move. That one's hops would raise it, and a lower neutral form would lower it. It leaves out the charge +1, and the change in vibrations between those two. In, Ga and Zn count as bonded to O within 2.65, 2.35 and 2.5 Å, and to H within 2.45, 2.2 and 2.25. A bond to O is broken or made if it passes that by 0.15 Å on both sides.", "film's_making": "The film is modelled by 8 cubic, periodic and stoichiometric cells of 168 atoms, with no surface and no hydrogen of their own. A learned potential cooled each from a melt, at 10 K/ps from 1,900 to 700 K, in a swollen box that it then released, which left it less dense, with wider voids. r²SCAN relaxed the cells to zero pressure, though a cube keeps a shear stress of about 1 GPa, and aged them: it put a vacancy (neutral, and +2) or a proton at each O, or a hydride beside each metal atom, relaxed, undid that and relaxed again, and kept any form that was over 0.04 eV lower with no O–O or metal–metal bond. A wider search can still find lower ones. A sputtered or ALD film isn't made so, and its structure may differ.", "known_errors": "An ionised vacancy's change fills much of so small a cell, so one cell's figures are rough. In six cells of different compositions, r²SCAN's search went on with more starts at every O, about 65% more hops and a longer anneal at 1,000 K. That found a lower way across in three, by 0.10 to 0.32 eV, and moved the barrier by 0.13 eV (root mean square; 9%) and D at 300 °C by 0.9 of a decade. In 12 cells the lowest site and the two weightiest saddles were converged again in a cell eight times as large, in r²SCAN at the lower cutoff and with no new search. The heights of 19 saddles moved by 0.27 eV (root mean square; 19% of the mean barrier), and by up to 0.8, while 5 didn't converge. None of those cells was of lowered density. A minimum that is nearer to several relaxed films than to the first takes the greatest of their gains, which may be too much. At the search's own sites every method takes r²SCAN's gain, which the lowest has in about a third of the cells. Some of a site's depth in a hybrid may be a gain of the film's that r²SCAN lacks. The remaining tests were of single hops in such films. At the full cutoff and with opposite finite differences, 12 hops' r²SCAN prefactors moved by 0.08 of a decade (root mean square; 20%), but the harmonic approximation itself wasn't tested. At the same structures, 31 r²SCAN barriers differed in VASP by 0.05 eV (root mean square; 6%). Against the RPA at the same structures, 36 barriers of defects with H were on average 12% lower in r²SCAN, and 7 to 8% in HSE06 and DD-PBE0, while HISS's scattered by 12%. For 24 of bare vacancies, the root mean square difference was 5% in HSE06 and DD-PBE0, 10% in r²SCAN and 14% in HISS.", "lab_check": "We found no measured barrier or rate that is known to be this defect's, so these values are unchecked. Models of films' anneals and transistors' drift that were built on like calculations have missed their tests against measurements.", "cell": {"name": "cell 1", "atoms": "In24 Ga24 Zn24 O96", "side_Å": 13.92, "film's_density_g/cm³": 4.75, "defects_per_cm³": "4e+20"}, "search": "670 relaxations and 630 tried hops gave 540 minima and 279 saddles that were kept. Of those, 7 sites and 10 tops were converged at 540 eV and kept, which in r²SCAN at 300 °C have 98% of the defect's time and 69% of the resistance. The main ones are given.", "lowest_sites": [{"site": "O 75 (InGa2)", "film's_change": {"furthest_move": "O by 1.43 Å", "move_over_0.5_Å": "9 O, 2 Ga, 2 In and 4 Zn", "bonds_broken": "4 In–O, 2 Ga–O and 5 Zn–O", "bonds_made": "2 In–O, 3 Ga–O and 4 Zn–O"}, "over_the_lowest_eV": {"r²SCAN": 0.0, "HSE06": 0.0, "DD-PBE0": 0.0, "HISS": 0.05, "HSE06, relaxed": 0.0}, "share_of_the_defect's_time_in_r²SCAN": {"100 °C": "94%", "400 °C": "77%"}}, {"site": "O 75 (InGa2)", "film's_change": {"furthest_move": "O by 1.35 Å", "move_over_0.5_Å": "12 O, 3 Ga, 2 In and 4 Zn", "bonds_broken": "4 In–O, 3 Ga–O and 4 Zn–O", "bonds_made": "3 In–O, 4 Ga–O and 2 Zn–O"}, "over_the_lowest_eV": {"r²SCAN": 0.09, "HSE06": 0.04, "DD-PBE0": 0.01, "HISS": 0.04, "HSE06, relaxed": 0.04}, "share_of_the_defect's_time_in_r²SCAN": {"100 °C": "6%", "400 °C": "16%"}}, {"site": "O 114 (In2GaZn)", "film's_change": {"furthest_move": "Zn by 1.93 Å", "move_over_0.5_Å": "2 Zn, 4 In and 9 O", "bonds_broken": "2 In–O and 3 Zn–O", "bonds_made": "4 In–O and 4 Zn–O"}, "over_the_lowest_eV": {"r²SCAN": 0.19, "HSE06": 0.12, "DD-PBE0": 0.02, "HISS": 0.0, "HSE06, relaxed": 0.12}, "share_of_the_defect's_time_in_r²SCAN": {"100 °C": "0%", "400 °C": "0%"}, "notes": ["Here or in a minimum beside it the film itself has relaxed for good, for which 0.23 eV, from the search, was added to every method's energy."]}], "lowest_way_across_in_r²SCAN": {"steps": 16, "sites": "O 145 (InZn2), O 156 (In2GaZn), O 114 (In2GaZn), O 75 (InGa2), O 120 (InGaZn), O 145 (InZn2)"}, "limiting_steps": [{"step": "the film rearranges about the defect", "top": "a saddle", "sites": ["InZn2", "InGaZn"], "O_moves_Å": 1.18, "film's_change": {"furthest_move": "O by 1.18 Å", "move_over_0.5_Å": "1 O, 1 In and 2 Zn", "bonds_broken": "1 In–O", "bonds_made": "2 Zn–O"}, "moving_O's_metals": "Zn at 1.87 Å (4 O), In at 2.05 Å (4 O)", "atoms_within_3.5_Å_of_the_moving_O_xyz": "O 0.00 0.00 0.00; Zn -1.18 -0.23 -1.42; In 1.07 -0.79 1.56; Zn -2.28 -0.15 1.17; In 1.52 0.81 -2.14; O -0.33 0.92 -3.05; O 1.07 0.66 2.96; O 3.05 -1.04 0.91; O 0.51 3.18 1.01; O -1.34 -1.82 -2.54; O -3.09 -1.43 -0.09; O -2.76 0.86 -1.93", "imaginary_wavenumber_cm⁻¹": 166, "over_the_lowest_site_eV": {"r²SCAN": 1.5, "HSE06": 1.71, "DD-PBE0": 1.74, "HISS": 1.88, "HSE06, relaxed": 1.69}, "prefactor_from_r²SCAN's_lowest_site_THz": {"100 °C": 74.0, "200 °C": 60.0, "300 °C": 54.0, "400 °C": 51.0}, "share_of_the_network's_resistance_in_r²SCAN": {"100 °C": "57%", "400 °C": "21%"}}, {"step": "the film rearranges about the defect", "top": "a saddle", "sites": ["InGaZn", "InZn2"], "O_moves_Å": 1.2, "film's_change": {"furthest_move": "O by 1.20 Å", "move_over_0.5_Å": "1 O, 1 In and 1 Zn", "bonds_broken": "1 Zn–O", "bonds_made": "1 In–O"}, "moving_O's_metals": "Zn at 1.87 Å (4 O), In at 2.05 Å (4 O)", "atoms_within_3.5_Å_of_the_moving_O_xyz": "O 0.00 0.00 0.00; Zn -1.20 -0.23 -1.42; In 1.06 -0.78 1.57; Zn -2.28 -0.10 1.18; In 1.52 0.74 -2.13; O -0.31 0.88 -3.08; O 0.98 0.65 3.00; O 3.04 -1.02 0.98; O -1.34 -1.84 -2.51; O -3.09 -1.39 -0.08; O 0.53 3.19 1.03; O -2.73 0.90 -1.96", "imaginary_wavenumber_cm⁻¹": 164, "over_the_lowest_site_eV": {"r²SCAN": 1.43, "HSE06": 1.59, "DD-PBE0": 1.59, "HSE06, relaxed": 1.57}, "prefactor_from_r²SCAN's_lowest_site_THz": {"100 °C": 3.7, "200 °C": 3.4, "300 °C": 3.3, "400 °C": 3.2}, "share_of_the_network's_resistance_in_r²SCAN": {"100 °C": "20%", "400 °C": "4%"}, "sets_the_barrier_in": ["r²SCAN", "HISS"]}, {"step": "the film rearranges about the defect", "top": "a shallow minimum, from which the path falls with no saddle", "sites": ["InGaZn"], "O_moves_Å": 0.8, "film's_change": {"furthest_move": "O by 0.80 Å", "move_over_0.5_Å": "1 O and 1 In", "bonds_broken": "3 In–O", "bonds_made": "2 In–O and 1 Zn–O"}, "moving_O's_metals": "In at 2.04 Å (4 O), In at 2.08 Å (5 O), In at 2.18 Å (5 O), In at 2.44 Å (5 O)", "atoms_within_3.5_Å_of_the_moving_O_xyz": "O 0.00 0.00 0.00; In -1.90 -0.17 -0.73; In 1.46 -1.14 -0.95; In 0.39 -0.69 2.03; In 1.20 2.13 0.15; O -2.02 1.53 0.37; O 2.27 0.80 -1.17; O 1.37 -2.17 0.92; O 1.66 1.15 1.96; O -1.91 -2.04 -1.62", "over_the_lowest_site_eV": {"r²SCAN": 1.25, "HSE06": 1.37, "DD-PBE0": 1.36}, "share_of_the_network's_resistance_in_r²SCAN": {"100 °C": "4%", "400 °C": "19%"}, "notes": ["Converging it again in HSE06 moved an atom by 1.6 Å, to another structure, so that has no value."]}, {"step": "O moves into the vacancy", "top": "a saddle", "sites": ["InGaZn", "GaZn3"], "O_moves_Å": 2.28, "film's_change": {"furthest_move": "O by 2.28 Å", "move_over_0.5_Å": "1 O and 1 Zn", "bonds_broken": "1 In–O and 2 Zn–O", "bonds_made": "1 In–O"}, "moving_O's_metals": "Ga at 1.79 Å (4 O), Zn at 1.83 Å (3 O)", "imaginary_wavenumber_cm⁻¹": 61, "over_the_lowest_site_eV": {"r²SCAN": 1.49, "HSE06": 1.52, "DD-PBE0": 1.55, "HSE06, relaxed": 1.53}, "prefactor_from_r²SCAN's_lowest_site_THz": {"100 °C": 0.4, "200 °C": 0.38, "300 °C": 0.37, "400 °C": 0.36}, "share_of_the_network's_resistance_in_r²SCAN": {"100 °C": "1%", "400 °C": "1%"}, "sets_the_barrier_in": ["HSE06", "DD-PBE0", "HSE06, relaxed"]}], "long-range_barrier_eV": {"r²SCAN": 1.43, "HSE06": 1.52, "DD-PBE0": 1.55, "HSE06, relaxed": 1.53}, "its_range_across_methods": {"eV": 0.24, "percent_of_their_mean": 15}, "that_barrier_plus_the_lowest_site's_formation_energy_eV": {"r²SCAN": 4.01, "HSE06": 4.37, "DD-PBE0": 5.82, "HISS": 5.53, "HSE06, relaxed": 4.45}, "plainly_relaxed_vacancies_over_the_lowest_site_in_r²SCAN_eV": {"least": 0.38, "median": 1.62}, "level_(+2/0)_between_the_lowest_forms,_from_the_conduction_edge_eV": {"r²SCAN": -0.03, "HSE06": -0.27, "DD-PBE0": -0.93, "HISS": -0.61, "HSE06, relaxed": -0.31}, "diffusivity": {"100 °C": {"log10_of_D_in_cm²/s": {"r²SCAN": -20.4, "HSE06": -22.7, "DD-PBE0": -23.1, "HISS": -23.8, "HSE06, relaxed": -22.6}, "range_in_decades": 3.4, "log10_of_D_at_the_edge": {"r²SCAN": -21.2, "HSE06": -30.0, "DD-PBE0": -47.9, "HISS": -38.3, "HSE06, relaxed": -31.0}}, "200 °C": {"log10_of_D_in_cm²/s": {"r²SCAN": -16.4, "HSE06": -18.2, "DD-PBE0": -18.5, "HISS": -19.2, "HSE06, relaxed": -18.1}, "range_in_decades": 2.8, "log10_of_D_at_the_edge": {"r²SCAN": -17.0, "HSE06": -23.9, "DD-PBE0": -38.0, "HISS": -30.1}}, "300 °C": {"log10_of_D_in_cm²/s": {"r²SCAN": -13.8, "HSE06": -15.3, "DD-PBE0": -15.6, "HISS": -16.2, "HSE06, relaxed": -15.2}, "range_in_decades": 2.4}, "400 °C": {"log10_of_D_in_cm²/s": {"r²SCAN": -12.0, "HSE06": -13.2, "DD-PBE0": -13.5, "HISS": -14.0, "HSE06, relaxed": -13.1}, "range_in_decades": 2.0, "log10_of_D_at_the_edge": {"r²SCAN": -12.5, "HSE06": -17.1, "DD-PBE0": -27.1, "HISS": -21.0, "HSE06, relaxed": -17.6}}}, "Arrhenius_fit_of_D": {"activation_energy_eV": {"r²SCAN": 1.39, "HSE06": 1.57, "DD-PBE0": 1.59, "HSE06, relaxed": 1.58}, "log10_of_D0_in_cm²/s": {"r²SCAN": -1.5, "HSE06": -1.5, "DD-PBE0": -1.6, "HISS": -1.9, "HSE06, relaxed": -1.3}}, "notes": ["The defect was undone at 71 minima of charge +2, and gains of up to 0.65 eV were added back at 18 of all 540.", "In the search's r²SCAN a refused minimum lay 0.28 eV (20% of the long-range barrier) under the lowest site, in a film that had relaxed for good, with the gain that was then known added back. It wasn't kept, as its own or a neighbouring minimum's test found a still lower film, though it may not have taken all that gain.", "At 3 of the converged sites and tops the run in relaxed HSE06 failed or moved away, so the HSE06 single point stands in, plus the others' mean change on relaxing."], "run_times": ["rough r²SCAN relaxations of a search, in our DFT code (168 atoms): 29 s on 8 vCPUs (AMD EPYC).", "rough r²SCAN searches for saddles, from guesses or nudged elastic bands, with their descents, in our DFT code, 210 runs (167 atoms): 33 to 218 s each on one H200.", "rough r²SCAN relaxations of a search, in our DFT code, 232 runs (168 atoms): 9 to 44 s each on one H200.", "rough r²SCAN nudged elastic bands with twice the images, and their saddles and descents, in our DFT code (167 atoms): 54 s on one H200.", "rough r²SCAN relaxations of a search, in our DFT code, 16 runs (168 atoms): 141 to 1,649 s each on 4 vCPUs (AMD EPYC, Intel Xeon).", "r²SCAN relaxation and single point, in our DFT code, 8 runs (167 atoms): 12 to 23 s each on one H200.", "single points in HSE06, DD-PBE0, HISS, with the search for lower states, in our DFT code, 17 runs (167 atoms): 40 to 57 s each on one H200.", "HSE06 relaxation and single point, in our DFT code, 8 runs (167 atoms): 24 to 31 s each on one H200.", "the whole cell's rough r²SCAN force constants, by finite differences, in our DFT code, 16 runs (167 atoms): 134 to 180 s each on one H200.", "r²SCAN saddle search and single point, in our DFT code, 9 runs (167 atoms): 14 to 31 s each on one H200.", "HSE06 saddle search and single point, in our DFT code, 9 runs (167 atoms): 36 to 80 s each on one H200.", "the molecule O₂ in each method, in our DFT code (2 atoms): 75 s on one H200."]}